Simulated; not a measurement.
{"series": "Adsorption of the disubstituted silanes, SiH2X2, on amorphous Si₃N₄ with 4.3 NH₂ and 4.3 NH per nm²", "what_changes": "the group X", "about": "These values are gathered from the members' own records, and the series may have further members that aren't given here. A pair of members is compared in the methods that have both. The methods disagree on it if two put it in opposite orders, each by more than any stated margin, and it's otherwise too close to tell if one is within that margin. Signs are counted likewise. A percentage is null where the mean size is within the margin. Agreement between methods doesn't show that they're right.", "quantities": [{"quantity": "adsorption energy, in eV", "methods_and_checks": ["Plane-wave PAW DFT, with one adsorbate in a periodic slab's cell. A learned potential proposed the poses, r²SCAN+rVV10 relaxed the best, and the other functionals took its lowest structure, which they relaxed again on metals and left as it was elsewhere, so another form may be lower in them. Each value is for the lowest structure found in which the adsorbate stays whole, counted from the clean slab and the free adsorbate, and is negative for binding. A member that reacted in every start, or in effect in its lowest structure, is missing. Reactions weren't searched for and no barrier was calculated, so a member with no remark on a lower product may be only metastable too. Members can also differ in their cell, as each one's coverage shows, and unlike surfaces in their slab's thickness and in how fully they're ended."], "members": [{"member": "SiH2Cl2", "note": "0.9 per nm²; Si bonded to the surface's N at 2.06 Å, hydrogen-bonded; counted from a metastable form of the clean slab; its class is unchecked against measurements", "r²SCAN+rVV10": -0.9, "rev-vdW-DF2": -0.84, "RPBE-D3": -0.88, "HSE06-D3": -1.11, "ωB97M-V": -0.95}, {"member": "SiH2I2", "note": "0.9 per nm²; Si bonded to the surface's N at 1.88 Å, hydrogen-bonded, with 1 I–Si bond much stretched; counted from a metastable form of the clean slab; its class is unchecked against measurements; its own record has a doubt", "r²SCAN+rVV10": -1.04, "rev-vdW-DF2": -0.92, "RPBE-D3": -0.96, "HSE06-D3": -1.35, "ωB97M-V": -1.13}, {"member": "SiH2(NEt2)2", "note": "0.4 per nm²; hydrogen-bonded; counted from a metastable form of the clean slab; its class is unchecked against measurements", "r²SCAN+rVV10": -0.9, "rev-vdW-DF2": -0.8, "RPBE-D3": -0.93, "HSE06-D3": -1.0, "ωB97M-V": -1.01}, {"member": "SiH2(NHtBu)2", "note": "0.4 per nm²; hydrogen-bonded; counted from a metastable form of the clean slab; its class is unchecked against measurements", "r²SCAN+rVV10": -0.93, "rev-vdW-DF2": -0.82, "RPBE-D3": -0.93, "HSE06-D3": -1.05, "ωB97M-V": -1.04}], "agreement": {"margin": 0.05, "all methods": {"on_each_member's_sign": {"agree": 4, "disagree": 0}, "on_each_pair's_order": {"agree": 1, "disagree": 2, "too_close_to_tell": 3}}, "rev-vdW-DF2 against r²SCAN+rVV10": {"on_each_member's_sign": {"agree": 4, "disagree": 0}, "on_each_pair's_order": {"agree": 3, "disagree": 0, "too_close_to_tell": 3}, "mean_difference": 0.0975, "mean_absolute_difference_as_percent_of_the_mean_size": 10.3, "mean_absolute_difference_in_changes_between_members_as_percent_of_their_mean_size": 42.2}, "RPBE-D3 against r²SCAN+rVV10": {"on_each_member's_sign": {"agree": 4, "disagree": 0}, "on_each_pair's_order": {"agree": 1, "disagree": 0, "too_close_to_tell": 5}, "mean_difference": 0.0175, "mean_absolute_difference_as_percent_of_the_mean_size": 3.4, "mean_absolute_difference_in_changes_between_members_as_percent_of_their_mean_size": 77.8}, "HSE06-D3 against r²SCAN+rVV10": {"on_each_member's_sign": {"agree": 4, "disagree": 0}, "on_each_pair's_order": {"agree": 3, "disagree": 0, "too_close_to_tell": 3}, "mean_difference": -0.185, "mean_absolute_difference_as_percent_of_the_mean_size": 19.6, "mean_absolute_difference_in_changes_between_members_as_percent_of_their_mean_size": 160.0}, "ωB97M-V against r²SCAN+rVV10": {"on_each_member's_sign": {"agree": 4, "disagree": 0}, "on_each_pair's_order": {"agree": 3, "disagree": 0, "too_close_to_tell": 3}, "mean_difference": -0.09, "mean_absolute_difference_as_percent_of_the_mean_size": 9.5, "mean_absolute_difference_in_changes_between_members_as_percent_of_their_mean_size": 44.4}}}]}